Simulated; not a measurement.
{"title": "Ordered monolayers of R–COOH (R = 1H,1H,2H,2H-perfluorohexyl) on bare Cu(100)", "method": "Plane-wave PAW DFT in VASP 6.6.1, at 0 K with no vibrations. rev-vdW-DF2 relaxed the structures, and r²SCAN+rVV10, optB88-vdW and BEEF-vdW are single points on those. The three vdW-DFs use VASP's recommended PAW datasets at 500 eV, and r²SCAN+rVV10 harder ones at 600 eV. The single points have real-space projectors, a dipole correction and on a metal a finer mesh of k-points than the relaxations. Smearing is Gaussian, of 0.15 eV on a metal and otherwise 0.03, and energies are extrapolated to none. At each density, rigid molecules with extended chains were packed from random starts, the learned potential PET-MAD-S with D3 relaxed and varied the best of those, and DFT relaxed the lowest few. The free molecule is the lowest of up to four conformers, with its chain extended.", "known_errors": "This kind of calculation missed our marks against measured monolayers, each of which was compared at its measured density, or else at the one with the lowest energy per molecule. For 33 layers the change of work function was off by 0.5 to 0.6 eV (69 to 87%, by the functional), mostly too negative, which is about as poor as guessing one value. Only 8 of those were measured from a clean face, and there rev-vdW-DF2 was off by 0.4 eV (56%). The tilts of 22 were off by 23° (109%), mostly too large. The thicknesses of 13 were off by 18%, and the densities of 18 by 19%, both mostly too small. The energies are unchecked. A second, harder search of 55 random layers found a packing over 0.1 eV lower for 3 of them, by up to 0.3 eV (16%). It moved their changes of work function, which depend strongly on the packing, by about 0.14 eV (12%) on average, and by up to 1.6 eV. Finer k-points moved 16 layers' energies by at most 0.02 eV (0.3% on average). The layer is a perfect crystal with at most three molecules in its cell, on a flat face. So small a cell can space the heads unevenly, which overstates a layer's crowding. A real layer has disordered chains, domains and pinholes, and may rebuild the face, as thiolates do on Cu, Ag and Au by binding adatoms. The search started from the stated form of the head, with acidic protons free to move, so another form may be lower. No barrier to forming the layer, or to its falling apart, was calculated. The energies leave out the entropy that a gas loses on binding, and any solvent, so they don't by themselves say which density forms. ", "face": {"name": "bare Cu(100)", "made": "The slab was cut from the bulk crystal, with 4 atomic layers. The lowest 2 are held at the bulk's places. It keeps the lattice constants of r²SCAN+rVV10, and was relaxed again in each layer's own cell."}, "molecule": {"formula": "C₇H₅F₉O₂", "smiles": "OC(=O)CCC(F)(F)C(F)(F)C(F)(F)C(F)(F)F", "R": "1H,1H,2H,2H-perfluorohexyl"}, "equation": "R–COOH → RCOO* + ½ H₂", "notation": "* marks what is on the face, and a negative energy is downhill from the clean face and the gas. A tilt is from the face's normal, and the thickness runs from the clean face's highest atom to each molecule's highest, both other than H, and is averaged over the cell's molecules. The change of work function is that of the vacuum level over the face, against that under the slab.", "layers": [{"molecules_per_nm²": 3.16, "area_per_molecule_Å²": 31.7, "molecules_in_the_cell": 1, "k_points": "7×7", "energy_of_the_equation_per_molecule_eV": {"rev-vdW-DF2": -1.28, "r²SCAN+rVV10": -1.68, "optB88-vdW": -1.64, "BEEF-vdW": -1.06}, "energy_per_area_in_rev-vdW-DF2_eV_per_nm²": -4.0, "change_of_work_function_eV": {"rev-vdW-DF2": 0.66, "r²SCAN+rVV10": 0.64, "optB88-vdW": 0.65, "BEEF-vdW": 0.82}, "work_function_of_the_clean_slab_eV": {"rev-vdW-DF2": 4.81, "r²SCAN+rVV10": 4.66, "optB88-vdW": 4.87, "BEEF-vdW": 4.73}, "tilt_of_each_tail_degrees": [49], "thickness_Å": 8.7, "gauche_bonds_within_the_cell's_tails": 0, "each_molecule's_bonds_to_the_face_Å": ["O–Cu 2.00, O–Cu 2.08, O–Cu 2.15"], "packings_relaxed_with_the_potential": 60, "DFT's_other_packings_above_it_eV_per_molecule": [0.03, 0.1]}, {"molecules_per_nm²": 2.63, "area_per_molecule_Å²": 38.0, "molecules_in_the_cell": 1, "k_points": "6×8", "energy_of_the_equation_per_molecule_eV": {"rev-vdW-DF2": -1.29, "r²SCAN+rVV10": -1.68, "optB88-vdW": -1.62, "BEEF-vdW": -1.04}, "energy_per_area_in_rev-vdW-DF2_eV_per_nm²": -3.4, "change_of_work_function_eV": {"rev-vdW-DF2": 0.07, "r²SCAN+rVV10": 0.04, "optB88-vdW": 0.1, "BEEF-vdW": 0.2}, "work_function_of_the_clean_slab_eV": {"rev-vdW-DF2": 4.81, "r²SCAN+rVV10": 4.67, "optB88-vdW": 4.84, "BEEF-vdW": 4.73}, "tilt_of_each_tail_degrees": [56], "thickness_Å": 8.2, "gauche_bonds_within_the_cell's_tails": 0, "each_molecule's_bonds_to_the_face_Å": ["O–Cu 2.02, O–Cu 2.07, O–Cu 2.19"], "packings_relaxed_with_the_potential": 78, "DFT's_other_packings_above_it_eV_per_molecule": [0.02, 0.03]}, {"molecules_per_nm²": 2.25, "area_per_molecule_Å²": 44.4, "molecules_in_the_cell": 1, "k_points": "5×7", "energy_of_the_equation_per_molecule_eV": {"rev-vdW-DF2": -1.3, "r²SCAN+rVV10": -1.71, "optB88-vdW": -1.64, "BEEF-vdW": -1.02}, "energy_per_area_in_rev-vdW-DF2_eV_per_nm²": -2.9, "change_of_work_function_eV": {"rev-vdW-DF2": 0.0, "r²SCAN+rVV10": -0.03, "optB88-vdW": 0.03, "BEEF-vdW": 0.11}, "work_function_of_the_clean_slab_eV": {"rev-vdW-DF2": 4.81, "r²SCAN+rVV10": 4.65, "optB88-vdW": 4.83, "BEEF-vdW": 4.73}, "tilt_of_each_tail_degrees": [67], "thickness_Å": 7.3, "gauche_bonds_within_the_cell's_tails": 0, "each_molecule's_bonds_to_the_face_Å": ["O–Cu 2.03, O–Cu 2.06, O–Cu 2.13"], "packings_relaxed_with_the_potential": 67, "DFT's_other_packings_above_it_eV_per_molecule": [0.0, 0.03]}], "between_the_densities": {"molecules_per_nm²_with_the_lowest_energy_per_molecule": {"rev-vdW-DF2": 2.25, "r²SCAN+rVV10": 2.25, "optB88-vdW": 2.25, "BEEF-vdW": 3.16}, "one_density_is_within_0.05_eV_of_the_lowest_in_every_method": true, "energy_of_each_added_molecule_eV": {"from 2.25 to 2.63 per nm²": {"rev-vdW-DF2": -1.2, "r²SCAN+rVV10": -1.5, "optB88-vdW": -1.5, "BEEF-vdW": -1.2}, "from 2.63 to 3.16 per nm²": {"rev-vdW-DF2": -1.2, "r²SCAN+rVV10": -1.7, "optB88-vdW": -1.7, "BEEF-vdW": -1.2}}, "note": "An added molecule's energy is a small difference between two layers, which magnifies their errors several times."}, "structure_of_one_layer": {"molecules_per_nm²": 3.16, "cell_Å": [[-5.035, 2.518, 0.0], [-2.518, -5.035, 0.0], [0.0, 0.0, 36.0]], "atoms_Å": ["Cu -3.78 -1.26 1.00 held", "Cu -2.52 0.00 2.78 held", "Cu -3.79 -3.78 4.62", "Cu -2.47 -2.50 6.32", "Cu -3.78 1.26 1.00 held", "Cu -5.04 -2.52 2.78 held", "Cu -3.77 -1.25 4.62", "Cu -2.58 -0.03 6.48", "Cu -1.26 -1.26 1.00 held", "Cu 0.00 0.00 2.78 held", "Cu -6.30 -1.30 4.62", "Cu -5.06 -0.02 6.36", "Cu -3.78 -3.78 1.00 held", "Cu -2.52 -2.52 2.78 held", "Cu -1.25 -1.22 4.61", "Cu -0.00 -0.04 6.48", "Cu -6.29 -1.26 1.00 held", "Cu -5.04 0.00 2.78 held", "Cu -3.77 1.27 4.64", "Cu -5.00 -2.48 6.45", "O -2.75 -4.57 8.41", "C -3.73 -3.85 8.76", "O -4.87 -3.82 8.14", "C -3.55 -2.92 9.94", "C -2.10 -2.89 10.41", "C -1.90 -1.95 11.58", "F -2.76 -2.27 12.61", "F -2.18 -0.64 11.21", "C -0.45 -1.98 12.14", "F 0.37 -1.46 11.16", "F -0.09 -3.29 12.34", "C -0.18 -1.21 13.47", "F -0.99 -1.69 14.45", "F -0.47 0.11 13.26", "C 1.28 -1.28 14.02", "F 1.38 -0.47 15.09", "F 2.17 -0.88 13.09", "F 1.58 -2.54 14.40", "H -3.90 -1.91 9.63", "H -4.23 -3.25 10.74", "H -1.43 -2.56 9.59", "H -1.78 -3.90 10.71"]}, "run_times": ["rev-vdW-DF2 relaxation of a molecule in VASP, with the learned potential PET-MAD-S choosing the steps, 2 runs (23 atoms): 776 to 960 s each on 32 vCPUs (AMD EPYC).", "single points of a molecule in VASP, in rev-vdW-DF2, optB88-vdW, BEEF-vdW (23 atoms): 309 s on 32 vCPUs (AMD EPYC).", "single points of a molecule in VASP, in r²SCAN+rVV10 (23 atoms): 320 s on 32 vCPUs (AMD EPYC).", "rev-vdW-DF2 relaxation of a molecule in VASP, with the learned potential PET-MAD-S choosing the steps (2 atoms): 160 s on 8 vCPUs (AMD EPYC).", "single points of a molecule in VASP, in rev-vdW-DF2, optB88-vdW, BEEF-vdW (2 atoms): 206 s on 8 vCPUs (AMD EPYC).", "single points of a molecule in VASP, in r²SCAN+rVV10 (2 atoms): 183 s on 8 vCPUs (AMD EPYC).", "search over packings with the learned potential PET-MAD-S and D3, 3 runs (42 to 50 atoms): 187 to 273 s each on 16 vCPUs (Intel Xeon).", "rev-vdW-DF2 relaxation in VASP, with the learned potential PET-MAD-S choosing the steps, 16 runs (20 to 50 atoms): 779 to 5,605 s each on 16 vCPUs (AMD EPYC, Intel Xeon).", "single points in VASP, in rev-vdW-DF2, optB88-vdW, BEEF-vdW, 8 runs (20 to 50 atoms): 1,402 to 4,661 s each on 16 vCPUs (AMD EPYC, Intel Xeon).", "single points in VASP, in r²SCAN+rVV10, 6 runs (20 to 50 atoms): 721 to 2,579 s each on 32 vCPUs (AMD EPYC).", "single points in VASP, in rev-vdW-DF2, with spin, 3 runs (42 to 50 atoms): 574 to 1,374 s each on 16 vCPUs (AMD EPYC, Intel Xeon)."]}